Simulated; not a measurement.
{"formula": "FrHF3", "space_group": "P2_1/c", "property": "orbital make-up of the electronic states", "method": {"name": "r²SCAN, with Löwdin's projections of the states", "program": "our DFT code", "known_error": "In our tests on 61 crystals, our DFT code and VASP agreed within 0.05 eV on a centre and 1 point on a share nine times in ten, but another choice of orbitals often changes a share by 10 to 60% of itself, and typically moves a centre by 0.1 eV, or by 0.3 for an early metal's d and 0.7 for a metal's p."}, "notes": ["Our DFT code projects the states on free atoms' orbitals, made orthogonal by Löwdin's method, and our own script averages over energy, so counts and shares are approximate.", "A shell's centre is the mean energy of the middle 80% of its filled states, over all its element's atoms, and its marks are the means around their 10% and 90% points. Its count includes its share of the bonds, so a formally empty shell has one too.", "What a shell has below the lowest energy that is counted, as in the 2s bands of N, O and F, is left out, so its count can be short.", "Energies are from the valence-band top, and states are counted down to −12 eV. A shell may have gaps between its marks, so its centre is a mean and needn't be a level. Weight in a distant band can pull a mark far out, and the centre too.", "The shares of the highest filled and the lowest empty state are means over any states that are degenerate with them. Those within 0.3 eV can differ, since a flatter band nearby can outweigh that state.", "The rest of the states lies in shells that aren't named, such as most elements' outer s, or in no orbital, as between the atoms. Most metals' empty p shells aren't projected on, so their neighbours' counts and shares take in part of that weight.", "The values leave out spin–orbit coupling.", "The remaining notes are on the crystal's structure and ground state.", "Nearly all the compounds of Fr from which the hull is built are copies of like elements' compounds, so a missing competing phase is likelier than usual.", "The gap of a halide in r²SCAN is typically 25 to 35% too narrow, by our tests.", "With spin–orbit coupling a gap in r²SCAN is usually too narrow, so it needn't be nearer the real one than the gap without."], "values": {"filled_shells": {"H 1s": {"electrons_per_atom": 0.3, "centre_eV": -4.9, "lower_mark_eV": -5.0, "upper_mark_eV": -4.1}, "F 2p": {"electrons_per_atom": 5.5, "centre_eV": -1.69, "lower_mark_eV": -5.1, "upper_mark_eV": -0.2}}, "shares_within_0.3_eV_of_the_valence_band_top_percent": {"F 2p": 92, "the rest": 8}, "shares_within_0.3_eV_of_the_conduction_band_bottom_percent": {"F 2p": 97, "the rest": 3}, "shares_of_the_highest_filled_state_percent": {"F 2p": 90, "the rest": 10}, "shares_of_the_lowest_empty_state_percent": {"F 2p": 96, "the rest": 4}}, "structure": {"cell": {"a": 5.462, "b": 7.426, "c": 10.682, "beta": 110.84}, "sites": [["Fr", "4e", 0.2226, 0.2267, 0.1438], ["H", "4e", 0.201, 0.7221, 0.1446], ["F", "4e", 0.1066, 0.6295, 0.1882], ["F", "4e", 0.3106, 0.6716, 0.5939], ["F", "4e", 0.4511, 0.5845, 0.0231]], "relaxed_in": "r²SCAN", "starting_structure": "a guess, made by putting other elements into another crystal's structure, with its cell estimated from like compounds, by learned potentials and a fit to DFT's volumes"}, "ground_state": {"method": "r²SCAN", "program": "our DFT code", "energy_above_hull_meV_per_atom": 15, "magnetic_order": "none"}, "run_times": {"this_property": ["Our DFT code, r²SCAN single point with density of states (20 atoms, 60 k-points, 528-point k-mesh for the density of states): 40 s on 16 vCPUs (AMD EPYC)."]}}